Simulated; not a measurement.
{"formula": "K2LiLuAs2", "space_group": "Ibam", "property": "effective masses", "method": {"name": "r²SCAN+rVV10 without spin–orbit coupling or phonons, as the bare bands' conductivity masses, averaged over each edge's carriers at 300 K", "program": "The DFT code and BoltzTraP2 26.3.1", "known_error": "In our tests against HSE06 with spin–orbit coupling, r²SCAN's mean masses were 8% off for the electrons of 12 semiconductors and 13% off for the holes of nine, which were mostly too light."}, "notes": ["A carrier's mass is the harmonic mean over directions.", "The distance to the next band is the least at one k-point, among the states within 0.1 eV of the edge.", "Coordinates of k are in the reciprocal axes of the conventional cell.", "The remaining notes are on the crystal's structure and ground state.", "The gap in r²SCAN+rVV10 is typically 20 to 30% too narrow, by our tests."], "structure": {"cell": {"a": 6.686, "b": 14.92, "c": 6.78}, "sites": [["K", "8j", 0.2075, 0.1803, 0], ["Li", "4a", 0, 0, 0.25], ["Lu", "4b", 0.5, 0, 0.25], ["As", "8j", 0.2425, 0.4053, 0]], "relaxed_in": "r²SCAN+rVV10", "starting_structure": "a guess, made by putting other elements into another crystal's structure, and relaxing or resizing it with learned potentials"}, "values": {"electron_mass_mₑ": 1.2, "electron_masses_by_direction_mₑ": {"along c": 0.53, "along a": 1.8, "along b": 6.3}, "electron_density_of_states_mass_mₑ": 2.4, "effective_density_of_conduction_states_at_300_K_per_cm3": 9.3e+19, "conduction_bottom_at": "near k = (0.6, 0, 0)", "distance_to_the_next_conduction_band_eV": 0.26, "hole_mass_mₑ": 0.84, "hole_masses_by_direction_mₑ": {"along a": 0.56, "along c": 0.6, "along b": 9.8}, "hole_density_of_states_mass_mₑ": 1.6, "effective_density_of_valence_states_at_300_K_per_cm3": 5.2e+19, "valence_top_at": "near k = (0.48, 0.09, 0)", "distance_to_the_next_valence_band_eV": 0.63}, "ground_state": {"method": "r²SCAN+rVV10", "program": "dft", "energy_above_hull_meV_per_atom": 0, "magnetic_order": "none"}, "run_times": {"this_property": ["r²SCAN+rVV10 single point with band energies, 5 runs (12 atoms, 32 k-points): from 8 s (bands at 32 k-points) to 22 s (bands at 320 k-points) on 16 vCPUs (AMD EPYC), summing to 86 s.", "r²SCAN+rVV10 single point with band energies, 2 runs (12 atoms, 32 k-points): 10 s (bands at 2 k-points) and 12 s (bands at 14 k-points) on 4 vCPUs.", "BoltzTraP2, band interpolation and Boltzmann transport (12 atoms, 3 bands, 407 irreducible k-points): 9 s on 4 vCPUs (AMD EPYC).", "Together these used 25 vCPU-minutes."]}}